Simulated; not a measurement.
{"series": "Wet etching by peracetic acid with HF, as an oxidant, with 3 further water molecules: Ge–GeH₃, with H or GeH₃ on the centre", "what_changes": "the number of GeH₃ groups on the centre", "about": "These values are gathered from the members' own records, and the series may have further members that aren't given here. A pair of members is compared in the methods that have both. The methods disagree on it if two put it in opposite orders, each by more than any stated margin, and it's otherwise too close to tell if one is within that margin. Signs are counted likewise. A percentage is null where the mean size is within the margin. Agreement between methods doesn't show that they're right.", "quantities": [{"quantity": "the free-energy barrier at 25 °C, in kJ/mol, as the largest rise from the separate reactants, their complex or an intermediate", "methods_and_checks": ["Each cluster is a free molecule, whose name gives the bond that breaks after a dash, or as atoms 1 and 2 of its SMILES, and one step's rate isn't a film's etch rate. The functionals' values are def2-TZVPD single points by PySCF 2.15.1, in SMD water unless another continuum is named, on B3LYP-D4's structures, which a learned potential proposed, and with B3LYP-D4's vibrations. Any CCSD(T) is Psi4 1.11's DLPNO, with MP2's correction to the basis limit and ωB97M-V's solvation. The separate reactants are the cluster alone, and the etchant with its waters, each at 1 mol/L but for water, which is pure. Every method's barrier is along the path whose top is the lowest found by ωB97M-V, though it may start from a minimum beside that path, and every method's highest free energy is on that same path, which needn't be the lowest by the other methods. These calculations missed their check against measurements. ωB97M-V's barriers are 13 kJ/mol (17%) off on average for molecules in water, and order 49 of 53 clearly different pairs rightly, but its differences are about as far off as the measured ones are large. Against films' etch rates it's 27 kJ/mol (30%) off for Si, Ge and their compounds, and 44 (54%) too low for metals' oxides. It orders only 24 of 35 clear pairs of films rightly, and wrongly makes nitride faster than silica in dilute HF, and Ge slower than Si in H₂O₂.", "In our oxidations by peroxides, ωB97M-V is on average 14 kJ/mol (about 12% of the barrier) above CCSD(T) at 100 highest saddles whose O–O is over 1.7 Å, by up to 49, but on average level with it at 292 shorter ones. So a barrier with a long O–O is probably too high, and its choice between two mechanisms with unlike O–O lengths is unreliable.", "The products' complex is the lowest oxidised form that was found, which may lie further steps beyond the last saddle.", "The etchant's parts start together, and the cost of bringing them together from a dilute bath is left out."], "members": [{"member": "GeH₃–GeH₃", "note": "Oxidation in one step. Its zero leaves out the coming together of C₂H₄O₃ and HF from a dilute bath, whose free energy is +7 kJ/mol by ωB97M-V at 1 mol/L, from three waters round each. Its record lists a doubt.", "ωB97M-V": 160.0, "PBE0-D3(BJ)": 134.7, "r²SCAN-D4": 95.7, "LC-ωPBE-D3(BJ)": 183.1, "ωB97M-V in C-PCM": 171.4}, {"member": "GeH₂(GeH₃)–GeH₃", "note": "Oxidation in one step. Its zero leaves out the coming together of C₂H₄O₃ and HF from a dilute bath, whose free energy is +7 kJ/mol by ωB97M-V at 1 mol/L, from three waters round each. Its record lists a doubt.", "ωB97M-V": 154.8, "PBE0-D3(BJ)": 129.0, "r²SCAN-D4": 88.7, "LC-ωPBE-D3(BJ)": 178.9, "ωB97M-V in C-PCM": 164.7}, {"member": "GeH(GeH₃)₂–GeH₃", "note": "Oxidation in one step. Its zero leaves out the coming together of C₂H₄O₃ and HF from a dilute bath, whose free energy is +7 kJ/mol by ωB97M-V at 1 mol/L, from three waters round each. Its record lists a doubt.", "ωB97M-V": 146.5, "PBE0-D3(BJ)": 126.9, "r²SCAN-D4": 95.1, "LC-ωPBE-D3(BJ)": 169.0, "ωB97M-V in C-PCM": 159.6}, {"member": "Ge(GeH₃)₃–GeH₃", "note": "Oxidation in one step. Its zero leaves out the coming together of C₂H₄O₃ and HF from a dilute bath, whose free energy is +7 kJ/mol by ωB97M-V at 1 mol/L, from three waters round each. Its record lists a doubt.", "ωB97M-V": 151.5, "PBE0-D3(BJ)": 130.7, "r²SCAN-D4": 98.8, "LC-ωPBE-D3(BJ)": 177.0, "ωB97M-V in C-PCM": 162.5}], "agreement": {"margin": 4.0, "all methods": {"on_each_member's_sign": {"agree": 4, "disagree": 0}, "on_each_pair's_order": {"agree": 1, "disagree": 1, "too_close_to_tell": 4}}, "PBE0-D3(BJ) against ωB97M-V": {"on_each_member's_sign": {"agree": 4, "disagree": 0}, "on_each_pair's_order": {"agree": 2, "disagree": 0, "too_close_to_tell": 4}, "mean_difference": -22.9, "mean_absolute_difference_as_percent_of_the_mean_size": 14.9, "mean_absolute_difference_in_changes_between_members_as_percent_of_their_mean_size": 52.7}, "r²SCAN-D4 against ωB97M-V": {"on_each_member's_sign": {"agree": 4, "disagree": 0}, "on_each_pair's_order": {"agree": 1, "disagree": 1, "too_close_to_tell": 4}, "mean_difference": -58.6, "mean_absolute_difference_as_percent_of_the_mean_size": 38.3, "mean_absolute_difference_in_changes_between_members_as_percent_of_their_mean_size": 127.2}, "LC-ωPBE-D3(BJ) against ωB97M-V": {"on_each_member's_sign": {"agree": 4, "disagree": 0}, "on_each_pair's_order": {"agree": 5, "disagree": 0, "too_close_to_tell": 1}, "mean_difference": 23.8, "mean_absolute_difference_as_percent_of_the_mean_size": 15.5, "mean_absolute_difference_in_changes_between_members_as_percent_of_their_mean_size": 22.8}, "ωB97M-V in C-PCM against ωB97M-V": {"on_each_member's_sign": {"agree": 4, "disagree": 0}, "on_each_pair's_order": {"agree": 4, "disagree": 0, "too_close_to_tell": 2}, "mean_difference": 11.3, "mean_absolute_difference_as_percent_of_the_mean_size": 7.4, "mean_absolute_difference_in_changes_between_members_as_percent_of_their_mean_size": 22.8}}}, {"quantity": "the path's highest free energy above the separate reactants at 25 °C, in kJ/mol", "methods_and_checks": ["Each cluster is a free molecule, whose name gives the bond that breaks after a dash, or as atoms 1 and 2 of its SMILES, and one step's rate isn't a film's etch rate. The functionals' values are def2-TZVPD single points by PySCF 2.15.1, in SMD water unless another continuum is named, on B3LYP-D4's structures, which a learned potential proposed, and with B3LYP-D4's vibrations. Any CCSD(T) is Psi4 1.11's DLPNO, with MP2's correction to the basis limit and ωB97M-V's solvation. The separate reactants are the cluster alone, and the etchant with its waters, each at 1 mol/L but for water, which is pure. Every method's barrier is along the path whose top is the lowest found by ωB97M-V, though it may start from a minimum beside that path, and every method's highest free energy is on that same path, which needn't be the lowest by the other methods. These calculations missed their check against measurements. ωB97M-V's barriers are 13 kJ/mol (17%) off on average for molecules in water, and order 49 of 53 clearly different pairs rightly, but its differences are about as far off as the measured ones are large. Against films' etch rates it's 27 kJ/mol (30%) off for Si, Ge and their compounds, and 44 (54%) too low for metals' oxides. It orders only 24 of 35 clear pairs of films rightly, and wrongly makes nitride faster than silica in dilute HF, and Ge slower than Si in H₂O₂.", "In our oxidations by peroxides, ωB97M-V is on average 14 kJ/mol (about 12% of the barrier) above CCSD(T) at 100 highest saddles whose O–O is over 1.7 Å, by up to 49, but on average level with it at 292 shorter ones. So a barrier with a long O–O is probably too high, and its choice between two mechanisms with unlike O–O lengths is unreliable.", "The products' complex is the lowest oxidised form that was found, which may lie further steps beyond the last saddle.", "The etchant's parts start together, and the cost of bringing them together from a dilute bath is left out."], "members": [{"member": "GeH₃–GeH₃", "ωB97M-V": 160.0, "PBE0-D3(BJ)": 134.7, "r²SCAN-D4": 95.7, "LC-ωPBE-D3(BJ)": 183.1, "ωB97M-V in C-PCM": 171.4}, {"member": "GeH₂(GeH₃)–GeH₃", "ωB97M-V": 154.8, "PBE0-D3(BJ)": 129.0, "r²SCAN-D4": 88.7, "LC-ωPBE-D3(BJ)": 178.9, "ωB97M-V in C-PCM": 164.7}, {"member": "GeH(GeH₃)₂–GeH₃", "ωB97M-V": 146.5, "PBE0-D3(BJ)": 126.9, "r²SCAN-D4": 95.1, "LC-ωPBE-D3(BJ)": 169.0, "ωB97M-V in C-PCM": 159.6}, {"member": "Ge(GeH₃)₃–GeH₃", "ωB97M-V": 151.5, "PBE0-D3(BJ)": 130.7, "r²SCAN-D4": 98.8, "LC-ωPBE-D3(BJ)": 177.0, "ωB97M-V in C-PCM": 162.5}], "agreement": {"margin": 4.0, "all methods": {"on_each_member's_sign": {"agree": 4, "disagree": 0}, "on_each_pair's_order": {"agree": 1, "disagree": 1, "too_close_to_tell": 4}}, "PBE0-D3(BJ) against ωB97M-V": {"on_each_member's_sign": {"agree": 4, "disagree": 0}, "on_each_pair's_order": {"agree": 2, "disagree": 0, "too_close_to_tell": 4}, "mean_difference": -22.9, "mean_absolute_difference_as_percent_of_the_mean_size": 14.9, "mean_absolute_difference_in_changes_between_members_as_percent_of_their_mean_size": 52.7}, "r²SCAN-D4 against ωB97M-V": {"on_each_member's_sign": {"agree": 4, "disagree": 0}, "on_each_pair's_order": {"agree": 1, "disagree": 1, "too_close_to_tell": 4}, "mean_difference": -58.6, "mean_absolute_difference_as_percent_of_the_mean_size": 38.3, "mean_absolute_difference_in_changes_between_members_as_percent_of_their_mean_size": 127.2}, "LC-ωPBE-D3(BJ) against ωB97M-V": {"on_each_member's_sign": {"agree": 4, "disagree": 0}, "on_each_pair's_order": {"agree": 5, "disagree": 0, "too_close_to_tell": 1}, "mean_difference": 23.8, "mean_absolute_difference_as_percent_of_the_mean_size": 15.5, "mean_absolute_difference_in_changes_between_members_as_percent_of_their_mean_size": 22.8}, "ωB97M-V in C-PCM against ωB97M-V": {"on_each_member's_sign": {"agree": 4, "disagree": 0}, "on_each_pair's_order": {"agree": 4, "disagree": 0, "too_close_to_tell": 2}, "mean_difference": 11.3, "mean_absolute_difference_as_percent_of_the_mean_size": 7.4, "mean_absolute_difference_in_changes_between_members_as_percent_of_their_mean_size": 22.8}}}]}